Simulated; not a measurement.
{"material": "Pca2₁ ZrO₂(100) on Pnma GeS(001)", "family": "junctions of semiconductors and insulators", "design": {"substrate": "GeS", "film": "ZrO2 Pca2_1", "fit": 1}, "method": "One abrupt interface between two stoichiometric slabs in vacuum, at 0 K, with the film strained to the substrate. Indices are on the axes of each space group's standard setting. Each crystal was relaxed beforehand in r²SCAN+rVV10 in VASP. The learned potential PET-MAD ranked its faces and endings, and with D3 chose the arrangement, and but for magnetic metals and some other magnets set the film's thinning and inner displacements and each slab's far face, which DFT holds as they are. r²SCAN+rVV10 in our DFT code (PAW, 480 eV, dipole correction) relaxed up to 6 Å on each side of the interface, and the same atoms of each slab alone, for up to three pairs of endings. The values are those of the pair with the highest work of separation less the cost of its two cuts, which is the potential's less what the bare slabs gain in DFT. Band edges are those of the unstrained bulk crystals in HSE06, plus any spin–orbit shift from r²SCAN in VASP, lined up by the atoms' potentials in each slab's middle, and followed to the interface along any field there.", "check_against_measurements": {"summary": "The valence offsets were compared with published measurements on 103 pairs, whatever face was measured, and the conduction offsets on 40, many of them derived from measured gaps. They were 0.91 and 0.93 eV off (root mean square). Half of the valence offsets were within 0.38 eV, but 19 missed by over 1 eV, and the worst by 3.9 eV. Sorted afterwards, those with a face that is said to be made neutral by a partly filled plane, or with a warning of a field, did no better than predicting no change, and those with a gap of over 6 eV were about 1.2 eV off. The work and the dipole are unchecked. About a fifth of the library was added after this comparison: most of its magnets, ordered alloys and semimetals, every crystal of over 24 atoms, and those with Pr, Nd or a noble gas.", "properties": {"valence offset": {"bar": "missed, with a mean error in a change of 0.92 eV, against a bar of 0.35 and 1.76 for predicting no change", "least_change_taken_as_resolved": "0.95 eV"}, "conduction offset": {"bar": "missed, with a mean error in a change of 0.70 eV, against a bar of 0.35 and 1.42 for predicting no change", "least_change_taken_as_resolved": "0.95 eV"}}}, "warnings": ["Nothing tests how far the two crystals would react in time, or whether this interface could be grown. Other faces, endings or oxygen contents can give very different values."], "caution": "Some of these results are doubtful; see the notes after them.", "substrate": {"formula": "GeS", "space_group": "Pnma", "lattice_lengths_A": [10.519, 3.602, 4.409], "face": "(001)", "cells_in_the_ending": 1, "outer_planes_before_relaxing": "Ge, S₂ at 1.6 Å, Ge at 2.2 Å", "on_the_relaxed_bare_face": "each element's outermost atom lies at a depth of 0.0 Å for Ge and 1.2 Å for S", "hse06_gap_eV": 1.69, "r2scan_rvv10_gap_without_spin_orbit_coupling_eV": 1.3, "spin_orbit_coupling_included": true, "bare_ionisation_energy_eV": 5.12, "bare_electron_affinity_eV": 3.43}, "film": {"formula": "ZrO2", "space_group": "Pca2_1", "lattice_lengths_A": [5.272, 5.064, 5.085], "face": "(100)", "cells_in_the_ending": 1, "outer_planes_before_relaxing": "O, O at 0.5 Å, Zr at 1.1 Å, Zr at 1.4 Å (the cut goes through a plane of O₂, and leaves it partly filled, with O)", "on_the_relaxed_bare_face": "each element's outermost atom lies at a depth of 0.0 Å for O and 0.9 Å for Zr", "note": "The lattice lengths are the unstrained crystal's, and the bare levels the strained film's.", "hse06_gap_eV": 5.5, "r2scan_rvv10_gap_without_spin_orbit_coupling_eV": 4.39, "spin_orbit_coupling_included": true, "bare_ionisation_energy_eV": 8.11, "bare_electron_affinity_eV": 2.61}, "fit": "3 cells of ZrO₂(100) on 2 of GeS(001), with [011] along [010], in 75.8 Å² and 206 atoms; the film is strained by +0.4% and −2.3% in the plane and +0.9% along its normal", "values": {"valence_offset_eV": -2.94, "conduction_offset_eV": 0.87, "work_of_separation_J_per_m2": 0.43, "shortest_distance_across_A": 2.01, "interface_dipole_eV": 0.04, "alignment": "straddling (type I), with the lower conduction edge in GeS and the higher valence edge in GeS"}, "standard_errors": {}, "definitions": {"valence_offset_eV": "The film's valence edge less the substrate's.", "conduction_offset_eV": "The film's conduction edge less the substrate's.", "work_of_separation_J_per_m2": "The energy to part the interface into two relaxed slabs, with the film still strained.", "shortest_distance_across_A": "The shortest distance between an atom of the substrate and one of the film.", "interface_dipole_eV": "How far joining raises the film's levels against the substrate's, from where a common vacuum level puts them."}, "search": ["the learned potential PET-MAD, with D3's dispersion, relaxed 32 placings, and has a work of separation of 0.42 J/m² for this one", "GeS ends, before relaxing and in one cell of its face, in Ge, S₂ at 1.6 Å, Ge at 2.2 Å", "ZrO₂ ends, before relaxing and in one cell of its face, in O, O at 0.5 Å, Zr at 1.1 Å, Zr at 1.4 Å (the cut goes through a plane of O₂, and leaves it partly filled, with O)"], "other_endings": [], "bonding": "shortest distance across 2.01 Å (O–Ge, the film's atom first); contacts within 1.17 times their covalent radii and 0.7 Å of both atoms' shortest: O–Ge 1.3 per nm² at 2.01 Å, Zr–Ge 1.3 per nm² at 3.09 Å", "structure": {"cell_A": [[-7.204, 0.0, 0.0], [-3.602, -10.519, 0.0], [0.0, 0.0, 56.0]], "symbols": "Ge S S Ge Ge S S Ge Ge S S Ge Ge S S Ge Ge S S Ge Ge S S Ge Ge S S Ge Ge S S Ge Ge S S Ge Ge S S Ge Ge S S Ge Ge S S Ge Ge S S Ge Ge S S Ge Ge S S Ge Ge S S Ge Ge S S Ge Ge S S Ge Ge S S Ge Ge S S Ge O O Zr Zr O O O O Zr Zr O O O O Zr Zr O O O O Zr Zr O O O O Zr Zr O O O O Zr Zr O O O O Zr Zr O O O O Zr Zr O O O O Zr Zr O O O O Zr Zr O O O O Zr Zr O O O O Zr Zr O O O O Zr Zr O O O O Zr Zr O O O O Zr Zr O O O O Zr Zr O O O O Zr Zr O O O O Zr Zr O O O O Zr Zr O O O O Zr Zr O O O O Zr Zr O O", "substrate_atoms": 80, "positions_from_the_learned_potential_A": [[-4.5, -10.05, 7.06], [-6.3, -9.04, 8.33], [-4.5, -1.59, 8.34], [-6.31, -6.6, 8.82], [-6.3, -1.27, 9.94], [-4.5, -6.89, 10.4], [-6.3, -3.63, 10.52], [-4.5, -9.26, 11.13], [-4.5, -3.94, 12.12], [-6.3, -8.91, 12.71], [-4.5, -1.59, 12.82], [-6.3, -6.56, 13.37], [-6.3, -1.3, 14.42], [-4.5, -6.85, 14.97], [-6.3, -3.66, 15.03], [-4.5, -9.22, 15.58], [-4.5, -3.96, 16.62], [-6.3, -8.92, 17.17], [-4.5, -1.59, 17.23], [-6.3, -6.56, 17.78], [-6.3, -1.3, 18.83], [-4.5, -6.85, 19.38], [-6.3, -3.66, 19.44], [-4.5, -9.22, 19.99], [-4.5, -3.96, 21.03], [-6.3, -8.92, 21.58], [-4.5, -1.59, 21.64], [-6.3, -6.56, 22.19], [-6.3, -1.3, 23.24], [-4.51, -6.86, 23.79], [-6.28, -3.64, 23.85], [-4.52, -9.21, 24.52], [-4.49, -3.97, 25.46], [-6.35, -8.91, 26.09], [-4.46, -1.61, 26.21], [-6.36, -6.52, 26.64], [-6.25, -1.37, 27.8], [-4.58, -6.91, 28.21], [-6.35, -3.88, 28.14], [-4.81, -4.94, 29.59], [-8.1, -10.05, 7.06], [-9.9, -9.04, 8.33], [-0.9, -1.59, 8.34], [-2.7, -6.6, 8.82], [-2.7, -1.27, 9.94], [-8.11, -6.89, 10.4], [-2.7, -3.63, 10.52], [-8.1, -9.26, 11.13], [-8.1, -3.94, 12.12], [-9.9, -8.91, 12.71], [-0.9, -1.59, 12.82], [-2.7, -6.56, 13.37], [-2.7, -1.3, 14.42], [-8.1, -6.85, 14.97], [-2.7, -3.66, 15.03], [-8.1, -9.22, 15.58], [-8.1, -3.96, 16.62], [-9.91, -8.92, 17.17], [-0.9, -1.59, 17.23], [-2.7, -6.56, 17.78], [-2.7, -1.3, 18.83], [-8.1, -6.85, 19.38], [-2.7, -3.66, 19.44], [-8.1, -9.22, 19.99], [-8.1, -3.96, 21.03], [-9.91, -8.92, 21.58], [-0.9, -1.59, 21.64], [-2.7, -6.56, 22.19], [-2.7, -1.3, 23.24], [-8.11, -6.86, 23.78], [-2.69, -3.64, 23.89], [-8.13, -9.21, 24.5], [-8.09, -3.94, 25.49], [-9.92, -8.89, 26.12], [-0.79, -1.57, 26.13], [-2.77, -6.51, 26.67], [-2.58, -1.32, 27.74], [-8.16, -6.78, 28.31], [-2.67, -3.68, 28.03], [-8.24, -4.59, 29.31], [-4.18, -7.9, 48.94], [-7.64, -7.84, 48.78], [-7.73, -9.69, 47.95], [-7.74, -6.09, 47.82], [-9.48, -9.3, 47.11], [-6.01, -9.6, 46.85], [-4.22, -0.81, 46.32], [-7.63, -7.5, 46.0], [-9.6, -7.88, 45.37], [-5.89, -7.96, 45.09], [-8.95, -9.55, 44.47], [-2.21, -6.3, 44.05], [-4.01, -8.06, 43.74], [-7.09, -7.77, 43.26], [-7.7, -9.74, 42.71], [-7.83, -6.12, 42.38], [-9.41, -9.03, 41.86], [-6.09, -9.54, 41.33], [-4.29, -0.77, 41.12], [-7.61, -7.28, 40.59], [-9.63, -7.87, 40.07], [-5.9, -7.99, 39.74], [-8.89, -9.53, 39.19], [-2.22, -6.32, 38.66], [-4.02, -8.07, 38.47], [-7.09, -7.77, 37.94], [-7.7, -9.74, 37.4], [-7.83, -6.12, 37.07], [-9.41, -9.03, 36.54], [-6.08, -9.55, 36.03], [-4.32, -0.74, 35.82], [-7.6, -7.32, 35.22], [-9.65, -7.84, 34.79], [-5.89, -8.03, 34.39], [-9.12, -9.47, 33.71], [-2.18, -6.23, 33.43], [-3.97, -8.03, 33.15], [-6.97, -7.94, 32.44], [-6.42, -10.09, 31.62], [-7.83, -6.33, 31.81], [-8.32, -10.03, 30.92], [-4.7, -9.45, 30.82], [-7.79, -4.39, 48.94], [-4.04, -4.33, 48.78], [-4.12, -6.18, 47.95], [-4.14, -2.59, 47.82], [-5.87, -5.8, 47.11], [-2.41, -6.09, 46.85], [-4.22, -7.83, 46.32], [-4.03, -3.99, 46.0], [-6.0, -4.38, 45.37], [-2.28, -4.45, 45.09], [-5.35, -6.04, 44.47], [-5.82, -2.79, 44.05], [-7.61, -4.55, 43.74], [-3.48, -4.27, 43.26], [-4.1, -6.23, 42.71], [-4.23, -2.61, 42.38], [-5.81, -5.52, 41.86], [-2.49, -6.03, 41.33], [-4.29, -7.78, 41.12], [-4.01, -3.77, 40.59], [-6.03, -4.36, 40.07], [-2.29, -4.48, 39.74], [-5.28, -6.02, 39.19], [-5.83, -2.81, 38.66], [-7.63, -4.56, 38.47], [-3.48, -4.27, 37.94], [-4.1, -6.23, 37.4], [-4.23, -2.61, 37.07], [-5.81, -5.52, 36.54], [-2.48, -6.01, 36.03], [-4.32, -7.77, 35.79], [-3.99, -3.79, 35.21], [-6.0, -4.35, 34.75], [-2.24, -4.42, 34.39], [-5.38, -6.02, 33.77], [-5.88, -2.76, 33.42], [-7.65, -4.53, 32.85], [-3.54, -4.29, 32.48], [-4.08, -6.27, 32.11], [-4.27, -2.51, 31.88], [-5.86, -5.96, 30.92], [-9.65, -7.19, 31.13], [-4.18, -0.88, 48.94], [-0.44, -0.82, 48.78], [-7.73, -2.67, 47.95], [-4.14, -9.6, 47.82], [-2.27, -2.29, 47.11], [-6.01, -2.59, 46.85], [-7.83, -4.32, 46.32], [-0.43, -0.49, 46.0], [-2.4, -0.87, 45.37], [-5.89, -0.95, 45.09], [-1.74, -2.54, 44.47], [-5.82, -9.8, 44.05], [-4.01, -1.04, 43.74], [-7.09, -0.76, 43.26], [-7.7, -2.73, 42.71], [-4.23, -9.62, 42.38], [-2.2, -2.02, 41.86], [-6.09, -2.53, 41.33], [-7.89, -4.28, 41.12], [-0.4, -0.26, 40.59], [-2.43, -0.86, 40.07], [-5.9, -0.97, 39.74], [-1.68, -2.52, 39.19], [-5.83, -9.82, 38.66], [-4.02, -1.06, 38.47], [-7.09, -0.76, 37.94], [-7.7, -2.73, 37.4], [-4.23, -9.62, 37.07], [-2.2, -2.02, 36.54], [-6.07, -2.56, 36.03], [-7.87, -4.29, 35.73], [-0.4, -0.32, 35.31], [-2.45, -0.87, 34.8], [-5.89, -0.89, 34.41], [-1.65, -2.5, 33.82], [-5.75, -9.86, 33.5], [-3.97, -1.07, 33.22], [-7.02, -0.69, 32.53], [-7.67, -2.53, 32.02], [-10.08, -9.37, 31.73], [-2.36, -1.69, 31.22], [-5.98, -2.67, 30.85]], "relaxed_positions_A": [[-4.5, -10.05, 7.06], [-6.3, -9.04, 8.33], [-4.5, -1.59, 8.34], [-6.31, -6.6, 8.82], [-6.3, -1.27, 9.94], [-4.5, -6.89, 10.4], [-6.3, -3.63, 10.52], [-4.5, -9.26, 11.13], [-4.5, -3.94, 12.12], [-6.3, -8.91, 12.71], [-4.5, -1.59, 12.82], [-6.3, -6.56, 13.37], [-6.3, -1.3, 14.42], [-4.5, -6.85, 14.97], [-6.3, -3.66, 15.03], [-4.5, -9.22, 15.58], [-4.5, -3.96, 16.62], [-6.3, -8.92, 17.17], [-4.5, -1.59, 17.23], [-6.3, -6.56, 17.78], [-6.3, -1.3, 18.83], [-4.5, -6.85, 19.38], [-6.3, -3.66, 19.44], [-4.5, -9.22, 19.99], [-4.5, -3.96, 21.03], [-6.3, -8.92, 21.58], [-4.5, -1.59, 21.64], [-6.3, -6.56, 22.19], [-6.3, -1.3, 23.24], [-4.51, -6.86, 23.79], [-6.28, -3.65, 23.85], [-4.52, -9.2, 24.51], [-4.49, -3.99, 25.43], [-6.35, -8.9, 26.08], [-4.48, -1.59, 26.14], [-6.36, -6.53, 26.62], [-6.26, -1.37, 27.74], [-4.59, -6.94, 28.21], [-6.34, -3.9, 28.08], [-4.78, -4.95, 29.52], [-8.1, -10.05, 7.06], [-9.9, -9.04, 8.33], [-0.9, -1.59, 8.34], [-2.7, -6.6, 8.82], [-2.7, -1.27, 9.94], [-8.11, -6.89, 10.4], [-2.7, -3.63, 10.52], [-8.1, -9.26, 11.13], [-8.1, -3.94, 12.12], [-9.9, -8.91, 12.71], [-0.9, -1.59, 12.82], [-2.7, -6.56, 13.37], [-2.7, -1.3, 14.42], [-8.1, -6.85, 14.97], [-2.7, -3.66, 15.03], [-8.1, -9.22, 15.58], [-8.1, -3.96, 16.62], [-9.91, -8.92, 17.17], [-0.9, -1.59, 17.23], [-2.7, -6.56, 17.78], [-2.7, -1.3, 18.83], [-8.1, -6.85, 19.38], [-2.7, -3.66, 19.44], [-8.1, -9.22, 19.99], [-8.1, -3.96, 21.03], [-9.91, -8.92, 21.58], [-0.9, -1.59, 21.64], [-2.7, -6.56, 22.19], [-2.7, -1.3, 23.24], [-8.11, -6.86, 23.77], [-2.69, -3.65, 23.88], [-8.13, -9.2, 24.48], [-8.09, -3.96, 25.46], [-9.91, -8.88, 26.11], [-0.8, -1.56, 26.08], [-2.77, -6.52, 26.67], [-2.61, -1.35, 27.69], [-8.14, -6.79, 28.32], [-2.7, -3.74, 27.93], [-8.25, -4.59, 29.23], [-4.19, -7.91, 48.9], [-7.65, -7.85, 48.74], [-7.73, -9.7, 47.91], [-7.75, -6.11, 47.77], [-9.48, -9.32, 47.07], [-6.01, -9.61, 46.81], [-4.23, -0.83, 46.27], [-7.64, -7.51, 45.96], [-9.6, -7.9, 45.33], [-5.89, -7.97, 45.04], [-8.95, -9.56, 44.43], [-2.22, -6.31, 44.01], [-4.01, -8.07, 43.7], [-7.09, -7.79, 43.22], [-7.7, -9.75, 42.67], [-7.83, -6.13, 42.34], [-9.41, -9.04, 41.82], [-6.09, -9.55, 41.29], [-4.29, -0.79, 41.08], [-7.61, -7.29, 40.55], [-9.63, -7.88, 40.03], [-5.9, -8.0, 39.7], [-8.89, -9.54, 39.15], [-2.23, -6.33, 38.62], [-4.03, -8.08, 38.43], [-7.09, -7.79, 37.9], [-7.7, -9.75, 37.35], [-7.83, -6.13, 37.03], [-9.41, -9.04, 36.5], [-6.09, -9.56, 36.0], [-4.32, -0.76, 35.78], [-7.6, -7.32, 35.2], [-9.66, -7.84, 34.74], [-5.89, -8.02, 34.34], [-9.11, -9.46, 33.67], [-2.18, -6.24, 33.4], [-3.97, -8.03, 33.12], [-6.94, -7.93, 32.4], [-6.43, -10.08, 31.58], [-7.83, -6.32, 31.75], [-8.33, -10.02, 30.9], [-4.71, -9.45, 30.8], [-7.79, -4.4, 48.9], [-4.04, -4.34, 48.74], [-4.13, -6.19, 47.91], [-4.14, -2.6, 47.77], [-5.88, -5.81, 47.07], [-2.41, -6.11, 46.81], [-4.23, -7.84, 46.27], [-4.03, -4.01, 45.96], [-6.0, -4.39, 45.33], [-2.29, -4.47, 45.04], [-5.35, -6.06, 44.43], [-5.82, -2.8, 44.01], [-7.61, -4.56, 43.7], [-3.49, -4.28, 43.22], [-4.1, -6.24, 42.67], [-4.23, -2.62, 42.34], [-5.81, -5.54, 41.82], [-2.49, -6.05, 41.29], [-4.29, -7.8, 41.08], [-4.01, -3.78, 40.55], [-6.03, -4.38, 40.03], [-2.3, -4.49, 39.7], [-5.29, -6.03, 39.15], [-5.83, -2.82, 38.62], [-7.63, -4.58, 38.43], [-3.49, -4.28, 37.9], [-4.1, -6.24, 37.35], [-4.23, -2.62, 37.03], [-5.81, -5.54, 36.5], [-2.48, -6.02, 36.0], [-4.32, -7.78, 35.76], [-3.99, -3.79, 35.18], [-6.02, -4.35, 34.7], [-2.25, -4.42, 34.34], [-5.36, -6.01, 33.74], [-5.87, -2.76, 33.38], [-7.64, -4.54, 32.83], [-3.53, -4.29, 32.47], [-4.09, -6.25, 32.06], [-4.27, -2.53, 31.82], [-5.86, -5.93, 30.9], [-9.65, -7.19, 31.11], [-4.19, -0.9, 48.9], [-0.44, -0.84, 48.74], [-7.73, -2.69, 47.91], [-4.14, -9.61, 47.77], [-2.28, -2.3, 47.07], [-6.01, -2.6, 46.81], [-7.83, -4.33, 46.27], [-0.43, -0.5, 45.96], [-2.4, -0.88, 45.33], [-5.89, -0.96, 45.04], [-1.75, -2.55, 44.43], [-5.82, -9.82, 44.01], [-4.01, -1.06, 43.7], [-7.09, -0.78, 43.22], [-7.7, -2.74, 42.67], [-4.23, -9.64, 42.34], [-2.21, -2.03, 41.82], [-6.09, -2.54, 41.29], [-7.89, -4.29, 41.08], [-0.41, -0.28, 40.55], [-2.43, -0.87, 40.03], [-5.9, -0.99, 39.7], [-1.68, -2.53, 39.15], [-5.83, -9.84, 38.62], [-4.03, -1.07, 38.43], [-7.09, -0.78, 37.9], [-7.7, -2.74, 37.35], [-4.23, -9.64, 37.03], [-2.21, -2.03, 36.5], [-6.08, -2.57, 36.01], [-7.88, -4.3, 35.7], [-0.4, -0.32, 35.28], [-2.45, -0.88, 34.75], [-5.9, -0.89, 34.36], [-1.63, -2.5, 33.79], [-5.76, -9.86, 33.47], [-3.97, -1.08, 33.18], [-7.02, -0.69, 32.5], [-7.66, -2.53, 31.97], [-10.09, -9.36, 31.69], [-2.36, -1.71, 31.2], [-5.99, -2.64, 30.82]], "largest_force_eV_per_A": 0.043}, "notes_on_the_results": {"warnings": ["ZrO₂'s bare levels, and so the dipole, are those of its partly filled plane, and may be far from a real surface's. So may the line-up, where the crystals hardly bond.", "The joined cell has rearranged, moving an atom of O in ZrO₂ by 1.5 Å, and another search could end elsewhere.", "Alone, the slab of ZrO₂ has rearranged, moving an atom of O by 1.4 Å, much as in the joined cell. Its bare levels are that slab's, and the work is measured against it."]}, "run_times": ["structure search with the learned potential PET-MAD and D3 (206 atoms): 452 s on 16 vCPUs (Intel Xeon).", "r²SCAN+rVV10 potentials and edges of a bulk crystal in our DFT code, 2 runs (8 to 12 atoms): 6 to 8 s each on 16 vCPUs (Intel Xeon).", "HSE06 band edges of a bulk crystal in our DFT code, 2 runs (8 to 12 atoms): 6 to 8 s each on 16 vCPUs (AMD EPYC).", "r²SCAN+rVV10 relaxation of a slab in our DFT code, 3 runs (80 to 206 atoms): 100 to 880 s each on 16 vCPUs (AMD EPYC, Intel Xeon).", "r²SCAN+rVV10 single point of a slab in our DFT code, 3 runs (80 to 206 atoms): 44 to 294 s each on 16 vCPUs (AMD EPYC, Intel Xeon)."]}